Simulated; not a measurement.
{"material": "P-42₁m BaS₃(100) on P-4m2 CdZnTe₂(100) [zincblende (110)]", "family": "junctions of semiconductors and insulators", "design": {"substrate": "CdZnTe2", "film": "BaS3", "fit": 1}, "method": "One abrupt interface between two stoichiometric slabs in vacuum, at 0 K, with the film strained to the substrate. Indices are on the axes of each space group's standard setting. Each crystal was relaxed beforehand in r²SCAN+rVV10 in VASP. The learned potential PET-MAD ranked its faces and endings, and with D3 chose the arrangement, and but for magnetic metals and some other magnets set the film's thinning and inner displacements and each slab's far face, which DFT holds as they are. r²SCAN+rVV10 in our DFT code (PAW, 480 eV, dipole correction) relaxed up to 6 Å on each side of the interface, and the same atoms of each slab alone, for up to three pairs of endings. The values are those of the pair with the highest work of separation less the cost of its two cuts, which is the potential's less what the bare slabs gain in DFT. Band edges are those of the unstrained bulk crystals in HSE06, plus any spin–orbit shift from r²SCAN in VASP, lined up by the atoms' potentials in each slab's middle, and followed to the interface along any field there.", "check_against_measurements": {"summary": "The valence offsets were compared with published measurements on 103 pairs, whatever face was measured, and the conduction offsets on 40, many of them derived from measured gaps. They were 0.91 and 0.93 eV off (root mean square). Half of the valence offsets were within 0.38 eV, but 19 missed by over 1 eV, and the worst by 3.9 eV. Sorted afterwards, those with a face that is said to be made neutral by a partly filled plane, or with a warning of a field, did no better than predicting no change, and those with a gap of over 6 eV were about 1.2 eV off. The work and the dipole are unchecked. About a fifth of the library was added after this comparison: most of its magnets, ordered alloys and semimetals, every crystal of over 24 atoms, and those with Pr, Nd or a noble gas.", "properties": {"valence offset": {"bar": "missed, with a mean error in a change of 0.92 eV, against a bar of 0.35 and 1.76 for predicting no change", "least_change_taken_as_resolved": "0.95 eV"}, "conduction offset": {"bar": "missed, with a mean error in a change of 0.70 eV, against a bar of 0.35 and 1.42 for predicting no change", "least_change_taken_as_resolved": "0.95 eV"}}}, "warnings": ["Under this face, CdZnTe₂'s ordered cell has planes with unlike shares of Cd and Zn, where a random alloy's are alike. So its bare levels and the values belong to this ordering and ending, and needn't be the alloy's.", "CdZnTe₂ is a small ordered cell, which stands for a crystal whose mixed atoms are usually disordered. Its gap and band edges may differ from a random one's by a few tenths of an eV.", "Nothing tests how far the two crystals would react in time, or whether this interface could be grown. Other faces, endings or oxygen contents can give very different values."], "caution": "Some of these results are doubtful; see the notes after them.", "substrate": {"formula": "CdZnTe2", "space_group": "P-4m2", "lattice_lengths_A": [4.431, 4.431, 6.381], "face": "(100)", "cells_in_the_ending": 1, "outer_planes_before_relaxing": "CdTe, ZnTe at 2.2 Å", "on_the_relaxed_bare_face": "each element's outermost atom lies at a depth of 0.0 Å for Te, 0.7 Å for Cd and 2.3 Å for Zn", "hse06_gap_eV": 1.53, "r2scan_rvv10_gap_without_spin_orbit_coupling_eV": 1.36, "spin_orbit_coupling_included": true, "bare_ionisation_energy_eV": 5.32, "bare_electron_affinity_eV": 3.79}, "film": {"formula": "BaS3", "space_group": "P-42_1m", "lattice_lengths_A": [6.869, 6.869, 4.164], "face": "(100)", "cells_in_the_ending": 1, "outer_planes_before_relaxing": "S, BaS at 1.2 Å, S at 2.5 Å", "on_the_relaxed_bare_face": "each element's outermost atom lies at a depth of 0.0 Å for S and 1.5 Å for Ba", "note": "The lattice lengths are the unstrained crystal's, and the bare levels the strained film's.", "hse06_gap_eV": 2.45, "r2scan_rvv10_gap_without_spin_orbit_coupling_eV": 1.77, "spin_orbit_coupling_included": true, "bare_ionisation_energy_eV": 5.97, "bare_electron_affinity_eV": 3.52}, "fit": "5 cells of BaS₃(100) on 5 of CdZnTe₂(100), with [01-1] along [011], in 141.3 Å² and 220 atoms; the film is strained by +2.3% and −3.4% in the plane and +1.2% along its normal", "values": {"valence_offset_eV": -1.05, "conduction_offset_eV": -0.13, "work_of_separation_J_per_m2": 0.28, "shortest_distance_across_A": 2.65, "interface_dipole_eV": -0.4, "alignment": "between types I and II, as the two conduction edges are nearly level"}, "standard_errors": {"work_of_separation_J_per_m2": 0.02, "valence_offset_eV": 0.01, "conduction_offset_eV": 0.01, "interface_dipole_eV": 0.06, "shortest_distance_across_A": 0.11}, "definitions": {"valence_offset_eV": "The film's valence edge less the substrate's.", "conduction_offset_eV": "The film's conduction edge less the substrate's.", "work_of_separation_J_per_m2": "The energy to part the interface into two relaxed slabs, with the film still strained.", "shortest_distance_across_A": "The shortest distance between an atom of the substrate and one of the film.", "interface_dipole_eV": "How far joining raises the film's levels against the substrate's, from where a common vacuum level puts them.", "standard_errors": "Rough allowances for tied endings, a field in a slab, charge in r²SCAN's bands or a semimetal's gap on the k-mesh. They aren't statistical, and leave out the method's own error."}, "search": ["the learned potential PET-MAD, with D3's dispersion, relaxed 32 placings of 2 pairs of endings, and has a work of separation of 0.29 J/m² for this one", "CdZnTe₂ ends, before relaxing and in one cell of its face, in CdTe, ZnTe at 2.2 Å", "BaS₃ ends, before relaxing and in one cell of its face, in S, BaS at 1.2 Å, S at 2.5 Å", "CdZnTe₂'s indices are on its ordered cell's axes, and its (100) is the (110) face of its parent zincblende"], "other_endings": ["in the same DFT with CdZnTe₂ ending in ZnTe, CdTe at 2.2 Å, which ranks 0.04 J/m² behind: valence offset −1.07 eV, conduction offset −0.15 eV, dipole −0.52 eV and work of separation 0.24 J/m², with a bare ionisation energy of 5.42 eV for CdZnTe₂ and S–Zn nearest across (its joined cell's furthest atom, of Zn, moved 0.87 Å; less sure, for a field in a slab)", "another pair of endings ties with the first, in this ranking or in the potential's alone, so its values could have come first"], "bonding": "shortest distance across 2.65 Å (S–Cd, the film's atom first); contacts within 1.17 times their covalent radii and 0.7 Å of both atoms' shortest: S–Cd 2.1 per nm² at 2.65–2.75 Å, Ba–Te 1.4 per nm² at 3.59–3.75 Å", "structure": {"cell_A": [[4.431, 6.381, 0.0], [-13.292, 12.761, 0.0], [0.0, 0.0, 56.0]], "symbols": "Zn Te Cd Te Zn Te Cd Te Zn Te Cd Te Zn Te Cd Te Zn Te Cd Te Zn Te Cd Te Zn Te Cd Te Zn Te Cd Te Zn Te Cd Te Zn Te Cd Te Zn Te Cd Te Zn Te Cd Te Zn Te Cd Te Zn Te Cd Te Zn Te Cd Te Zn Te Cd Te Zn Te Cd Te Zn Te Cd Te Zn Te Cd Te Zn Te Cd Te Zn Te Cd Te Zn Te Cd Te Zn Te Cd Te Zn Te Cd Te Zn Te Cd Te S Ba S S S Ba S S S Ba S S S Ba S S S Ba S S S Ba S S S Ba S S S Ba S S S Ba S S S Ba S S S Ba S S S Ba S S S Ba S S S Ba S S S Ba S S S Ba S S S Ba S S S Ba S S S Ba S S S Ba S S S Ba S S S Ba S S S Ba S S S Ba S S S Ba S S S Ba S S S Ba S S S Ba S S S Ba S S S Ba S S", "substrate_atoms": 100, "positions_from_the_learned_potential_A": [[-6.65, 15.54, 7.53], [-8.86, 14.41, 6.74], [-8.86, 12.85, 9.08], [-11.08, 11.1, 9.25], [-6.65, 15.95, 11.41], [-8.86, 14.49, 11.41], [-8.86, 12.76, 13.62], [-11.08, 11.03, 13.62], [-6.65, 15.95, 15.84], [-8.86, 14.49, 15.84], [-8.86, 12.76, 18.05], [-11.08, 11.03, 18.05], [-6.65, 15.95, 20.27], [-8.86, 14.49, 20.27], [-8.83, 12.76, 22.5], [-11.06, 11.02, 22.52], [-6.7, 15.98, 24.8], [-8.9, 14.49, 24.72], [-8.94, 12.66, 26.85], [-11.1, 10.89, 27.12], [-2.22, 9.16, 7.53], [-4.43, 8.03, 6.74], [-4.43, 6.47, 9.08], [-2.22, 11.1, 9.25], [-2.22, 9.57, 11.41], [-4.43, 8.11, 11.41], [-4.43, 6.38, 13.62], [-2.22, 11.03, 13.62], [-2.22, 9.57, 15.84], [-4.43, 8.11, 15.84], [-4.43, 6.38, 18.05], [-2.22, 11.03, 18.05], [-2.22, 9.57, 20.27], [-4.43, 8.11, 20.27], [-4.48, 6.36, 22.49], [-2.25, 10.97, 22.51], [-2.31, 9.43, 24.71], [-4.51, 7.9, 24.84], [-4.54, 5.76, 26.79], [-2.41, 10.61, 27.02], [-6.65, 9.16, 7.53], [-4.43, 14.41, 6.74], [-4.43, 12.85, 9.08], [-6.65, 11.1, 9.25], [-6.65, 9.57, 11.41], [-4.43, 14.49, 11.41], [-4.43, 12.76, 13.62], [-6.65, 11.03, 13.62], [-6.65, 9.57, 15.84], [-4.43, 14.49, 15.84], [-4.43, 12.76, 18.05], [-6.65, 11.03, 18.05], [-6.65, 9.57, 20.27], [-4.43, 14.49, 20.27], [-4.4, 12.78, 22.47], [-6.6, 11.05, 22.46], [-6.52, 9.63, 24.7], [-4.38, 14.66, 24.61], [-4.22, 12.45, 26.16], [-6.56, 11.18, 26.79], [-11.08, 15.54, 7.53], [-0.0, 1.64, 6.74], [0.0, 0.09, 9.08], [2.21, 4.72, 9.25], [2.22, 3.19, 11.41], [0.0, 1.73, 11.41], [0.0, 0.0, 13.62], [2.22, 4.65, 13.62], [2.22, 3.19, 15.84], [0.0, 1.73, 15.84], [0.0, 0.0, 18.05], [2.22, 4.65, 18.05], [2.22, 3.19, 20.27], [0.0, 1.73, 20.27], [-8.85, 19.11, 22.43], [2.19, 4.68, 22.39], [2.16, 3.17, 24.52], [-0.05, 1.7, 24.64], [-8.94, 18.59, 26.24], [2.06, 4.44, 26.75], [-2.22, 2.78, 7.53], [-0.0, 8.03, 6.74], [0.0, 6.47, 9.08], [-2.22, 4.72, 9.25], [-2.22, 3.19, 11.41], [0.0, 8.11, 11.41], [0.0, 6.38, 13.62], [-2.22, 4.65, 13.62], [-2.22, 3.19, 15.84], [0.0, 8.11, 15.84], [0.0, 6.38, 18.05], [-2.22, 4.65, 18.05], [-2.22, 3.19, 20.27], [0.0, 8.11, 20.27], [0.01, 6.45, 22.54], [-2.19, 4.71, 22.46], [-2.15, 3.36, 24.75], [0.07, 8.24, 24.7], [0.31, 6.61, 26.93], [-1.95, 4.76, 26.98], [-5.27, 14.91, 49.26], [-7.01, 7.3, 47.78], [-6.88, 15.47, 48.11], [-5.83, 10.14, 46.81], [-8.95, 8.67, 45.7], [-5.66, 12.39, 44.47], [-7.38, 8.1, 44.47], [-6.69, 9.6, 43.23], [-5.43, 14.89, 42.24], [-6.96, 7.34, 40.97], [-7.02, 15.48, 41.03], [-5.91, 10.16, 39.75], [-8.94, 8.7, 38.76], [-5.63, 12.43, 37.5], [-7.35, 8.12, 37.56], [-6.69, 9.6, 36.28], [-5.43, 14.89, 35.29], [-6.95, 7.32, 34.0], [-7.01, 15.43, 34.06], [-5.9, 10.15, 32.78], [-8.94, 8.64, 31.8], [-5.7, 12.35, 30.57], [-7.31, 8.01, 30.66], [-6.66, 9.48, 29.32], [-11.47, 12.36, 49.26], [-8.78, 11.13, 47.78], [-13.08, 12.91, 48.11], [-7.6, 13.97, 46.81], [-10.72, 12.5, 45.7], [-7.43, 16.22, 44.47], [-9.15, 11.93, 44.47], [-8.47, 13.43, 43.23], [-11.63, 12.34, 42.24], [-8.74, 11.17, 40.97], [0.07, 0.16, 41.03], [-7.68, 13.99, 39.75], [-10.71, 12.53, 38.76], [-7.4, 16.26, 37.5], [-9.12, 11.95, 37.56], [-8.47, 13.43, 36.28], [-11.63, 12.34, 35.29], [-8.73, 11.14, 34.04], [0.06, 0.15, 34.12], [-7.67, 13.92, 32.78], [-10.67, 12.56, 31.76], [-7.31, 16.25, 30.67], [-9.08, 12.04, 30.51], [-8.48, 13.59, 29.26], [0.05, 3.43, 49.26], [-10.55, 14.96, 47.78], [-1.56, 3.98, 48.11], [-9.37, 17.8, 46.81], [0.8, 3.57, 45.7], [-0.34, 0.9, 44.47], [-10.92, 15.76, 44.47], [3.05, 4.5, 43.23], [-0.11, 3.4, 42.24], [-10.51, 14.99, 40.97], [-1.71, 3.99, 41.03], [-9.45, 17.82, 39.75], [0.8, 3.6, 38.76], [-0.31, 0.94, 37.5], [-10.89, 15.78, 37.56], [3.05, 4.5, 36.28], [-0.11, 3.4, 35.29], [-10.49, 14.98, 34.03], [-1.69, 3.96, 34.06], [-9.45, 17.8, 32.84], [0.81, 3.58, 31.84], [-0.41, 0.92, 30.77], [-10.86, 15.77, 30.65], [-10.02, 17.31, 29.61], [-1.72, 7.25, 49.26], [0.97, 6.02, 47.78], [-3.33, 7.81, 48.11], [-2.28, 2.49, 46.81], [-0.97, 7.4, 45.7], [-2.11, 4.73, 44.47], [0.6, 6.82, 44.47], [1.28, 8.33, 43.23], [-1.89, 7.23, 42.24], [1.01, 6.06, 40.97], [-3.48, 7.82, 41.03], [-2.36, 2.51, 39.75], [-0.97, 7.43, 38.76], [-2.09, 4.77, 37.5], [0.63, 6.85, 37.56], [1.28, 8.33, 36.28], [-1.89, 7.23, 35.29], [0.98, 6.04, 34.04], [-3.46, 7.81, 34.07], [-2.39, 2.46, 32.77], [-0.92, 7.4, 31.66], [-2.11, 4.73, 30.57], [0.67, 6.71, 30.48], [1.24, 8.06, 29.0], [-3.5, 11.08, 49.26], [-0.8, 9.85, 47.78], [-5.1, 11.64, 48.11], [-4.05, 6.32, 46.81], [-2.75, 11.23, 45.7], [-3.89, 8.56, 44.47], [-1.18, 10.65, 44.47], [-4.92, 5.77, 43.23], [-3.66, 11.06, 42.24], [-0.76, 9.89, 40.97], [-5.25, 11.65, 41.03], [-4.14, 6.33, 39.75], [-2.74, 11.26, 38.76], [-3.86, 8.6, 37.5], [-1.14, 10.67, 37.56], [-4.92, 5.77, 36.28], [-3.66, 11.06, 35.29], [-0.75, 9.88, 34.04], [-5.23, 11.64, 34.06], [-4.1, 6.31, 32.8], [-2.64, 11.25, 31.79], [-3.89, 8.67, 30.68], [-1.04, 10.78, 30.52], [-4.77, 6.04, 29.47]], "relaxed_positions_A": [[-6.65, 15.54, 7.53], [-8.86, 14.41, 6.74], [-8.86, 12.85, 9.08], [-11.08, 11.1, 9.25], [-6.65, 15.95, 11.41], [-8.86, 14.49, 11.41], [-8.86, 12.76, 13.62], [-11.08, 11.03, 13.62], [-6.65, 15.95, 15.84], [-8.86, 14.49, 15.84], [-8.86, 12.76, 18.05], [-11.08, 11.03, 18.05], [-6.65, 15.95, 20.27], [-8.86, 14.49, 20.27], [-8.84, 12.76, 22.51], [-11.07, 11.02, 22.52], [-6.71, 15.98, 24.8], [-8.93, 14.5, 24.72], [-8.96, 12.67, 26.83], [-11.09, 10.88, 27.15], [-2.22, 9.16, 7.53], [-4.43, 8.03, 6.74], [-4.43, 6.47, 9.08], [-2.22, 11.1, 9.25], [-2.22, 9.57, 11.41], [-4.43, 8.11, 11.41], [-4.43, 6.38, 13.62], [-2.22, 11.03, 13.62], [-2.22, 9.57, 15.84], [-4.43, 8.11, 15.84], [-4.43, 6.38, 18.05], [-2.22, 11.03, 18.05], [-2.22, 9.57, 20.27], [-4.43, 8.11, 20.27], [-4.49, 6.36, 22.49], [-2.27, 10.98, 22.52], [-2.34, 9.43, 24.71], [-4.52, 7.9, 24.84], [-4.57, 5.76, 26.77], [-2.42, 10.59, 27.04], [-6.65, 9.16, 7.53], [-4.43, 14.41, 6.74], [-4.43, 12.85, 9.08], [-6.65, 11.1, 9.25], [-6.65, 9.57, 11.41], [-4.43, 14.49, 11.41], [-4.43, 12.76, 13.62], [-6.65, 11.03, 13.62], [-6.65, 9.57, 15.84], [-4.43, 14.49, 15.84], [-4.43, 12.76, 18.05], [-6.65, 11.03, 18.05], [-6.65, 9.57, 20.27], [-4.43, 14.49, 20.27], [-4.41, 12.81, 22.49], [-6.6, 11.06, 22.46], [-6.5, 9.66, 24.72], [-4.37, 14.69, 24.64], [-4.19, 12.47, 26.18], [-6.55, 11.24, 26.8], [-11.08, 15.54, 7.53], [-0.0, 1.64, 6.74], [0.0, 0.09, 9.08], [2.21, 4.72, 9.25], [2.22, 3.19, 11.41], [0.0, 1.73, 11.41], [0.0, 0.0, 13.62], [2.22, 4.65, 13.62], [2.22, 3.19, 15.84], [0.0, 1.73, 15.84], [0.0, 0.0, 18.05], [2.22, 4.65, 18.05], [2.22, 3.19, 20.27], [0.0, 1.73, 20.27], [-8.86, 19.12, 22.44], [2.18, 4.69, 22.38], [2.11, 3.18, 24.5], [-0.06, 1.67, 24.68], [-8.96, 18.54, 26.28], [2.02, 4.41, 26.74], [-2.22, 2.78, 7.53], [-0.0, 8.03, 6.74], [0.0, 6.47, 9.08], [-2.22, 4.72, 9.25], [-2.22, 3.19, 11.41], [0.0, 8.11, 11.41], [0.0, 6.38, 13.62], [-2.22, 4.65, 13.62], [-2.22, 3.19, 15.84], [0.0, 8.11, 15.84], [0.0, 6.38, 18.05], [-2.22, 4.65, 18.05], [-2.22, 3.19, 20.27], [0.0, 8.11, 20.27], [-0.0, 6.46, 22.54], [-2.2, 4.71, 22.47], [-2.14, 3.35, 24.75], [0.05, 8.26, 24.7], [0.29, 6.58, 26.9], [-1.98, 4.76, 26.99], [-5.26, 14.92, 49.27], [-7.0, 7.3, 47.79], [-6.87, 15.47, 48.12], [-5.82, 10.15, 46.82], [-8.94, 8.68, 45.71], [-5.65, 12.39, 44.48], [-7.37, 8.1, 44.48], [-6.68, 9.61, 43.24], [-5.42, 14.89, 42.25], [-6.96, 7.34, 40.98], [-7.01, 15.48, 41.04], [-5.9, 10.17, 39.76], [-8.93, 8.71, 38.77], [-5.62, 12.43, 37.5], [-7.34, 8.13, 37.57], [-6.68, 9.61, 36.29], [-5.42, 14.89, 35.3], [-6.94, 7.33, 34.01], [-6.99, 15.43, 34.06], [-5.89, 10.17, 32.78], [-8.91, 8.61, 31.83], [-5.7, 12.36, 30.54], [-7.27, 7.97, 30.69], [-6.69, 9.44, 29.31], [-11.46, 12.36, 49.27], [-8.77, 11.13, 47.79], [-13.07, 12.92, 48.12], [-7.59, 13.98, 46.82], [-10.71, 12.51, 45.71], [-7.42, 16.22, 44.48], [-9.14, 11.93, 44.48], [-8.46, 13.44, 43.24], [-11.62, 12.34, 42.25], [-8.73, 11.17, 40.98], [0.08, 0.17, 41.04], [-7.67, 14.0, 39.76], [-10.71, 12.54, 38.77], [-7.39, 16.26, 37.5], [-9.11, 11.96, 37.57], [-8.46, 13.44, 36.29], [-11.62, 12.34, 35.3], [-8.72, 11.14, 34.04], [0.08, 0.2, 34.14], [-7.65, 13.91, 32.79], [-10.66, 12.56, 31.77], [-7.3, 16.26, 30.71], [-9.08, 12.04, 30.51], [-8.5, 13.61, 29.27], [0.06, 3.43, 49.27], [-10.54, 14.96, 47.79], [-1.55, 3.99, 48.12], [-9.36, 17.81, 46.82], [0.81, 3.58, 45.71], [-0.33, 0.91, 44.48], [-10.91, 15.76, 44.48], [3.06, 4.5, 43.24], [-0.11, 3.41, 42.25], [-10.5, 15.0, 40.98], [-1.7, 4.0, 41.04], [-9.44, 17.82, 39.76], [0.81, 3.6, 38.77], [-0.31, 0.95, 37.5], [-10.88, 15.78, 37.57], [3.06, 4.5, 36.29], [-0.11, 3.41, 35.3], [-10.48, 14.99, 34.01], [-1.67, 3.96, 34.06], [-9.44, 17.86, 32.84], [0.84, 3.58, 31.86], [-0.39, 0.95, 30.72], [-10.82, 15.76, 30.68], [-9.97, 17.32, 29.66], [-1.72, 7.26, 49.27], [0.98, 6.03, 47.79], [-3.32, 7.81, 48.12], [-2.27, 2.49, 46.82], [-0.96, 7.4, 45.71], [-2.1, 4.74, 44.48], [0.61, 6.83, 44.48], [1.29, 8.33, 43.24], [-1.88, 7.24, 42.25], [1.02, 6.07, 40.98], [-3.47, 7.82, 41.04], [-2.36, 2.51, 39.76], [-0.96, 7.43, 38.77], [-2.08, 4.78, 37.5], [0.64, 6.85, 37.57], [1.29, 8.33, 36.29], [-1.88, 7.24, 35.3], [1.01, 6.04, 34.04], [-3.44, 7.82, 34.08], [-2.37, 2.46, 32.78], [-0.91, 7.38, 31.66], [-2.11, 4.73, 30.59], [0.68, 6.7, 30.49], [1.22, 8.07, 29.01], [-3.49, 11.09, 49.27], [-0.79, 9.86, 47.79], [-5.1, 11.64, 48.12], [-4.04, 6.32, 46.82], [-2.74, 11.23, 45.71], [-3.88, 8.56, 44.48], [-1.17, 10.66, 44.48], [-4.91, 5.78, 43.24], [-3.65, 11.07, 42.25], [-0.75, 9.9, 40.98], [-5.24, 11.65, 41.04], [-4.13, 6.34, 39.76], [-2.73, 11.26, 38.77], [-3.85, 8.6, 37.5], [-1.14, 10.68, 37.57], [-4.91, 5.78, 36.29], [-3.65, 11.07, 35.3], [-0.74, 9.88, 34.03], [-5.22, 11.66, 34.08], [-4.09, 6.33, 32.79], [-2.64, 11.24, 31.79], [-3.91, 8.68, 30.67], [-1.05, 10.77, 30.54], [-4.77, 6.02, 29.48]], "largest_force_eV_per_A": 0.075}, "notes_on_the_results": {"warnings": ["The slab of BaS₃ carries a field, by which its levels are put 0.26 eV lower at the interface than in its middle. The values are less sure for that."]}, "run_times": ["structure search with the learned potential PET-MAD and D3 (220 atoms): 502 s on 16 vCPUs (AMD EPYC).", "r²SCAN+rVV10 potentials and edges of a bulk crystal in our DFT code, 2 runs (4 to 8 atoms): 5 to 10 s each on 16 vCPUs (AMD EPYC, Intel Xeon).", "HSE06 band edges of a bulk crystal in our DFT code, 2 runs (4 to 8 atoms): 8 to 15 s each on 16 vCPUs (AMD EPYC, Intel Xeon).", "r²SCAN+rVV10 relaxation of a slab in our DFT code, 5 runs (100 to 220 atoms): 92 to 2,729 s each on 16 vCPUs (AMD EPYC, Intel Xeon).", "r²SCAN+rVV10 single point of a slab in our DFT code, 2 runs (220 atoms): 219 to 365 s each on 60 vCPUs (AMD EPYC, Intel Xeon).", "r²SCAN+rVV10 single point of a slab in our DFT code, 3 runs (100 to 120 atoms): 121 to 301 s each on 16 vCPUs (AMD EPYC, Intel Xeon)."]}